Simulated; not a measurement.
{"formula": "Gd2Sc2Ga2O", "space_group": "I4/mmm", "property": "Bader charges", "method": {"name": "r²SCAN, with Bader's analysis of the density", "program": "our DFT code", "known_error": "In our tests on over 100 crystals, our DFT code's and VASP's mean charges of an element differed by 0.01 e in the median, and by about 0.3 e at most, in perchlorates, where our DFT code's match a calculation with all the electrons."}, "notes": ["A Bader charge is not an oxidation state: in a salt it's usually smaller, and in an alloy it also counts how the atoms share the space.", "Our own script averages the atoms' charges, and gives any maximum of the density on a bond between two like atoms of a non-metal or metalloid to those atoms.", "Electrons between the atoms, as in an electride, count as an atom's unless the density has a maximum there.", "The remaining notes are on the crystal's structure and ground state.", "r²SCAN can choose the wrong magnetic order in a metal."], "caution": "The crystal's structure or ground state is in some doubt; see the notes after the results.", "structure": {"cell": {"a": 4.31, "c": 15.491}, "sites": [["Gd", "4e", 0, 0, 0.1708], ["Sc", "4c", 0, 0.5, 0], ["Ga", "4e", 0, 0, 0.3725], ["O", "2a", 0, 0, 0]], "relaxed_in": "r²SCAN", "starting_structure": "a guess, made by putting other elements into another crystal's structure, and relaxing or resizing it with learned potentials"}, "values": {"mean_charges_e": {"Gd": 1.4, "Sc": 1.48, "Ga": -2.13, "O": -1.51}, "mean_basin_volumes_Å3": {"Gd": 20.9, "Sc": 11.4, "Ga": 33.5, "O": 12.2}}, "ground_state": {"method": "r²SCAN", "program": "our DFT code", "energy_above_hull_meV_per_atom": 0, "magnetic_order": "antiferromagnetic", "kind_of_order_is_decided_in_this_method": false}, "notes_on_the_results": {"notes": ["The remaining notes are on the crystal's structure and ground state.", "The magnetic order is undecided, since the lowest states are too close to rank with confidence."]}, "run_times": {"this_property": ["Our DFT code, r²SCAN single point with Bader charges (14 atoms, 392 k-points, spin-polarised): 17 s on 16 vCPUs (AMD EPYC)."]}}